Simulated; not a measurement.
{"series": "The size of Y on a site of Zr in crystals with a gap, at the charge -1", "what_changes": "the host", "about": "These values are gathered from the members' own records, and the series may have further members that aren't given here. A pair of members is compared in the methods that have both. The methods disagree on it if two put it in opposite orders, each by more than any stated margin, and it's otherwise too close to tell if one is within that margin. Signs are counted likewise. A percentage is null where the mean size is within the margin. Agreement between methods doesn't show that they're right.", "quantities": [{"quantity": "the relaxation volume with the Fermi level tied to the valence band's edge, in Å³", "methods_and_checks": ["Plane-wave PAW DFT, from supercells' stresses, with each method on its own lattice. Against measurements, and as a share of their mean size, HSE06 missed the volumes of 12 dopants in Si, Ge, GaAs and diamond by 20% on average, the pressure shifts of 16 levels in Si, Ge, GaAs and InP by 19%, and the traceless dipoles of 6 defects in Si and diamond by 26%, with every clear sign right. Most of those levels' shifts are largely the band's own. No other host was checked, and so no oxide or nitride."], "members": [{"member": "monoclinic ZrO2", "HSE06": 6.4, "DD-r²SCAN": 7.2, "r²SCAN": 7.1}, {"member": "polar Hf0.5Zr0.5O2 with its cations ordered", "HSE06": 6.6, "DD-r²SCAN": 6.6, "r²SCAN": 6.6}, {"member": "zircon-type ZrSiO4", "HSE06": 8.6, "DD-r²SCAN": 8.4, "r²SCAN": 8.4, "HSEsol": 8.2}], "agreement": {"margin": 0.7, "all methods": {"on_each_member's_sign": {"agree": 3, "disagree": 0}, "on_each_pair's_order": {"agree": 2, "disagree": 0, "too_close_to_tell": 1}}, "DD-r²SCAN against HSE06": {"on_each_member's_sign": {"agree": 3, "disagree": 0}, "on_each_pair's_order": {"agree": 2, "disagree": 0, "too_close_to_tell": 1}, "mean_difference": 0.2, "mean_absolute_difference_as_percent_of_the_mean_size": 4.6, "mean_absolute_difference_in_changes_between_members_as_percent_of_their_mean_size": 45.5}, "r²SCAN against HSE06": {"on_each_member's_sign": {"agree": 3, "disagree": 0}, "on_each_pair's_order": {"agree": 2, "disagree": 0, "too_close_to_tell": 1}, "mean_difference": 0.167, "mean_absolute_difference_as_percent_of_the_mean_size": 4.2, "mean_absolute_difference_in_changes_between_members_as_percent_of_their_mean_size": 40.9}}}]}